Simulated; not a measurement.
{"material": "Pnma MoO₃(100) on Fm-3m HoN(100)", "family": "junctions of semiconductors and insulators", "design": {"substrate": "HoN", "film": "MoO3", "fit": 1}, "method": "One abrupt interface between two stoichiometric slabs in vacuum, at 0 K, with the film strained to the substrate. Each crystal was relaxed beforehand in r²SCAN+rVV10 in VASP. The learned potential PET-MAD ranked its faces and endings, and with D3 chose the arrangement, and but for a ferromagnet set the film's thinning and inner displacements and each slab's far face, which DFT holds as they are. r²SCAN+rVV10 in our DFT code (PAW, 480 eV, dipole correction) relaxed up to 6 Å on each side of the interface, and the same atoms of each slab alone, for up to three pairs of endings. The values are those of the pair with the highest work of separation less what its two cuts cost in the potential. Band edges are those of the unstrained bulk crystals in HSE06, plus any spin–orbit shift from r²SCAN in VASP, lined up by the atoms' potentials in each slab's middle, and followed to the interface along any field there.", "check_against_measurements": {"summary": "The valence offsets were compared with published measurements on 103 pairs, whatever face was measured, and the conduction offsets on 40, many of them derived from measured gaps. They were 0.91 and 0.93 eV off (root mean square). Half of the valence offsets were within 0.38 eV, but 19 missed by over 1 eV, and the worst by 3.9 eV. Sorted afterwards, those with a face that is said to be made neutral by a partly filled plane, or with a warning of a field, did no better than predicting no change, and those with a gap of over 6 eV were about 1.2 eV off. The work and the dipole are unchecked. About a fifth of the library was added after this comparison: most of its magnets, ordered alloys and semimetals, every crystal of over 24 atoms, and those with Pr, Nd or a noble gas.", "properties": {"valence offset": {"bar": "missed, with a mean error in a change of 0.92 eV, against a bar of 0.35 and 1.76 for predicting no change", "least_change_taken_as_resolved": "0.95 eV"}, "conduction offset": {"bar": "missed, with a mean error in a change of 0.70 eV, against a bar of 0.35 and 1.42 for predicting no change", "least_change_taken_as_resolved": "0.95 eV"}}}, "known_limit": "Where our DFT code holds a lanthanide's 4f shell in the core, it uses pslibrary's PAW files with an added f projector. That projector was set by agreement with VASP, so a repeat in VASP isn't wholly independent.", "warnings": ["The 4f electrons of Ho are held in the core, as for a trivalent atom.", "Nothing tests whether the two crystals would react, or whether this interface could be grown. Other faces, endings or oxygen contents can give very different values."], "caution": "Some of these results are doubtful; see the notes after them.", "substrate": {"formula": "HoN", "space_group": "Fm-3m", "lattice_lengths_A": [4.844, 4.844, 4.844], "face": "(100)", "cells_in_the_ending": 1, "outer_planes_before_relaxing": "HoN, HoN at 2.4 Å", "hse06_gap_eV": 0.83, "spin_orbit_coupling_included": true, "bare_ionisation_energy_eV": 3.91, "bare_electron_affinity_eV": 3.08}, "film": {"formula": "MoO3", "space_group": "Pnma", "lattice_lengths_A": [13.616, 3.687, 3.901], "face": "(100)", "cells_in_the_ending": 1, "outer_planes_before_relaxing": "O, MoO at 1.8 Å, O at 2.2 Å", "hse06_gap_eV": 3.2, "spin_orbit_coupling_included": true, "bare_ionisation_energy_eV": 9.47, "bare_electron_affinity_eV": 6.27}, "fit": "4 cells of MoO₃(100) on 5 of HoN(100), with [001] along [01-3], in 58.7 Å² and 196 atoms; the film is strained by +3.9% and −1.8% in the plane and −1.7% along its normal", "values": {"valence_offset_eV": -2.44, "conduction_offset_eV": -0.07, "work_of_separation_J_per_m2": 1.07, "shortest_distance_across_A": 2.35, "interface_dipole_eV": 3.12, "alignment": "between types I and II, as the two conduction edges are nearly level"}, "standard_errors": {}, "definitions": {"valence_offset_eV": "The film's valence edge less the substrate's.", "conduction_offset_eV": "The film's conduction edge less the substrate's.", "work_of_separation_J_per_m2": "The energy to part the interface into two relaxed slabs, with the film still strained.", "shortest_distance_across_A": "The shortest distance between an atom of the substrate and one of the film.", "interface_dipole_eV": "How far joining raises the film's levels against the substrate's, from where a common vacuum level puts them."}, "search": ["the learned potential PET-MAD, with D3's dispersion, relaxed 32 placings, and has a work of separation of 1.37 J/m² for this one", "HoN ends, before relaxing and in one cell of its face, in HoN, HoN at 2.4 Å", "MoO₃ ends, before relaxing and in one cell of its face, in O, MoO at 1.8 Å, O at 2.2 Å", "the potential has no spin, and was given Y in place of Ho"], "other_endings": [], "bonding": "shortest distance across 2.35 Å (O–Ho, the film's atom first); contacts within 1.17 times their covalent radii and 0.7 Å of both atoms' shortest: O–Ho 6.8 per nm² at 2.35–2.38 Å", "structure": {"cell_A": [[3.425, 6.851, 0.0], [-6.851, 3.425, 0.0], [0.0, 0.0, 57.6]], "symbols": "Ho N Ho N Ho N Ho N Ho N Ho N Ho N Ho N Ho N Ho N Ho N Ho N Ho N Ho N Ho N Ho N Ho N Ho N Ho N Ho N Ho N Ho N Ho N Ho N Ho N Ho N Ho N Ho N Ho N Ho N Ho N Ho N Ho N Ho N Ho N Ho N Ho N Ho N Ho N Ho N Ho N Ho N Ho N Ho N Ho N Ho N Ho N Ho N Ho N Ho N O Mo O O O O Mo O O Mo O O O O Mo O O Mo O O O O Mo O O Mo O O O O Mo O O Mo O O O O Mo O O Mo O O O O Mo O O Mo O O O O Mo O O Mo O O O O Mo O O Mo O O O O Mo O O Mo O O O O Mo O O Mo O O O O Mo O O Mo O O O O Mo O", "substrate_atoms": 100, "positions_from_the_learned_potential_A": [[-1.71, 5.14, 6.93], [-3.43, 6.85, 6.97], [-3.42, 3.43, 9.32], [-1.72, 5.14, 9.3], [-1.71, 5.14, 11.79], [-3.43, 3.43, 11.79], [-3.43, 3.43, 14.21], [-1.71, 5.14, 14.21], [-1.71, 5.14, 16.64], [-3.43, 6.85, 16.64], [-3.43, 3.43, 19.06], [-1.71, 5.14, 19.06], [-1.71, 5.14, 21.48], [-3.43, 3.43, 21.48], [-3.43, 3.43, 23.9], [-1.71, 5.14, 23.9], [-1.71, 5.15, 26.4], [-3.43, 3.43, 26.36], [-3.42, 3.42, 28.8], [-1.76, 5.17, 28.67], [-1.71, 8.56, 6.93], [3.42, 6.85, 6.97], [-3.42, 6.85, 9.32], [-1.72, 8.56, 9.3], [-1.71, 8.56, 11.79], [-3.43, 6.85, 11.79], [-3.43, 6.85, 14.21], [-1.71, 8.56, 14.21], [-1.71, 8.56, 16.64], [-3.43, 10.28, 16.64], [-3.43, 6.85, 19.06], [-1.71, 8.56, 19.06], [-1.71, 8.56, 21.48], [-3.43, 6.85, 21.48], [-3.43, 6.85, 23.9], [-1.71, 8.56, 23.9], [-1.72, 8.55, 26.4], [-3.44, 6.85, 26.32], [-3.44, 6.84, 28.95], [-1.68, 8.53, 28.67], [-5.14, 5.14, 6.93], [-0.0, 3.42, 6.97], [-6.85, 3.43, 9.32], [-5.14, 5.14, 9.3], [-5.14, 5.14, 11.79], [0.0, 0.0, 11.79], [0.0, 0.0, 14.21], [-5.14, 5.14, 14.21], [-5.14, 5.14, 16.64], [-0.0, 3.43, 16.64], [0.0, 0.0, 19.06], [-5.14, 5.14, 19.06], [-5.14, 5.14, 21.48], [0.0, 0.0, 21.48], [0.0, 0.0, 23.9], [-5.14, 5.14, 23.9], [-5.14, 5.15, 26.4], [-3.42, 10.27, 26.32], [-3.41, 10.26, 28.92], [-5.18, 5.1, 28.67], [1.71, 5.14, 6.93], [-0.0, 6.85, 6.97], [0.0, 3.43, 9.32], [1.71, 5.14, 9.3], [1.71, 5.14, 11.79], [-0.0, 3.43, 11.79], [-0.0, 3.43, 14.21], [1.71, 5.14, 14.21], [1.71, 5.14, 16.64], [-0.0, 6.85, 16.64], [-0.0, 3.43, 19.06], [1.71, 5.14, 19.06], [1.71, 5.14, 21.48], [-0.0, 3.43, 21.48], [-0.0, 3.43, 23.9], [1.71, 5.14, 23.9], [1.72, 5.13, 26.41], [-0.0, 3.44, 26.32], [-0.02, 3.44, 28.92], [1.71, 5.13, 28.7], [-1.71, 1.71, 6.93], [-3.43, 3.42, 6.97], [0.0, 6.85, 9.32], [-1.72, 1.71, 9.3], [-1.71, 1.71, 11.79], [-0.0, 6.85, 11.79], [-0.0, 6.85, 14.21], [-1.71, 1.71, 14.21], [-1.71, 1.71, 16.64], [-3.43, 3.43, 16.64], [-0.0, 6.85, 19.06], [-1.71, 1.71, 19.06], [-1.71, 1.71, 21.48], [-0.0, 6.85, 21.48], [-0.0, 6.85, 23.9], [-1.71, 1.71, 23.9], [-1.7, 1.7, 26.39], [0.01, 6.85, 26.32], [0.01, 6.86, 28.91], [-1.68, 1.75, 28.66], [-2.56, 5.17, 50.67], [-2.51, 5.3, 49.01], [-1.68, 6.84, 48.77], [-4.28, 5.94, 48.54], [-0.87, 8.5, 46.66], [-3.45, 7.61, 46.45], [-2.67, 9.17, 46.2], [-2.62, 9.29, 44.54], [-1.76, 6.72, 43.97], [-1.82, 6.6, 42.3], [-0.91, 8.48, 42.06], [-3.45, 7.66, 41.83], [-1.72, 6.84, 39.98], [-4.25, 6.02, 39.75], [-3.35, 7.9, 39.51], [-3.41, 7.78, 37.84], [-2.55, 5.21, 37.27], [-2.46, 5.29, 35.62], [-1.71, 6.89, 35.35], [-4.26, 5.98, 35.04], [-0.93, 8.55, 33.21], [-3.46, 7.71, 33.08], [-2.84, 9.34, 32.85], [-2.95, 9.51, 31.13], [-0.85, 8.6, 50.67], [-0.8, 8.73, 49.01], [-3.4, 3.41, 48.77], [-2.57, 9.37, 48.54], [-2.58, 5.08, 46.66], [-5.16, 4.19, 46.45], [-4.39, 5.74, 46.2], [-4.33, 5.86, 44.54], [-3.47, 3.3, 43.97], [-3.53, 3.17, 42.3], [-2.63, 5.05, 42.06], [-5.16, 4.24, 41.83], [-3.43, 3.41, 39.98], [-2.53, 9.45, 39.75], [-5.06, 4.48, 39.51], [-5.12, 4.36, 37.84], [-0.84, 8.64, 37.27], [-0.83, 8.76, 35.62], [-3.42, 3.47, 35.34], [-2.59, 9.48, 35.06], [-2.54, 5.08, 33.22], [-5.14, 4.26, 32.86], [-4.22, 5.77, 32.85], [-4.08, 6.13, 31.16], [0.86, 3.46, 50.67], [0.91, 3.59, 49.01], [1.74, 5.13, 48.77], [-0.86, 4.23, 48.54], [2.56, 6.79, 46.66], [-0.03, 5.9, 46.45], [0.75, 7.46, 46.2], [0.81, 7.58, 44.54], [1.66, 5.01, 43.97], [1.61, 4.88, 42.3], [2.51, 6.76, 42.06], [-0.02, 5.95, 41.83], [1.71, 5.12, 39.98], [-0.82, 4.31, 39.75], [0.07, 6.19, 39.51], [0.01, 6.07, 37.84], [0.87, 3.5, 37.27], [0.95, 3.59, 35.62], [1.72, 5.18, 35.35], [-0.86, 4.25, 35.08], [2.48, 6.87, 33.3], [-0.06, 5.91, 33.11], [0.56, 7.53, 32.85], [0.58, 7.51, 31.12], [2.58, 6.89, 50.67], [2.63, 7.02, 49.01], [0.03, 1.7, 48.77], [0.85, 7.66, 48.54], [0.84, 3.36, 46.66], [-1.74, 2.47, 46.45], [-0.96, 4.03, 46.2], [-0.9, 4.15, 44.54], [-0.05, 1.58, 43.97], [-0.1, 1.46, 42.3], [0.8, 3.34, 42.06], [-1.74, 2.52, 41.83], [-0.0, 1.7, 39.98], [0.89, 7.73, 39.75], [-1.64, 2.77, 39.51], [-1.7, 2.64, 37.84], [2.58, 6.92, 37.27], [2.6, 7.06, 35.62], [0.0, 1.76, 35.36], [0.81, 7.74, 35.08], [0.86, 3.35, 33.31], [-1.77, 2.49, 32.91], [-0.82, 3.98, 32.84], [-0.56, 4.1, 31.14]], "relaxed_positions_A": [[-1.71, 5.14, 6.93], [-3.43, 6.85, 6.97], [-3.42, 3.43, 9.32], [-1.72, 5.14, 9.3], [-1.71, 5.14, 11.79], [-3.43, 3.43, 11.79], [-3.43, 3.43, 14.21], [-1.71, 5.14, 14.21], [-1.71, 5.14, 16.64], [-3.43, 6.85, 16.64], [-3.43, 3.43, 19.06], [-1.71, 5.14, 19.06], [-1.71, 5.14, 21.48], [-3.43, 3.43, 21.48], [-3.43, 3.43, 23.9], [-1.71, 5.14, 23.9], [-1.71, 5.15, 26.33], [-3.43, 3.43, 26.34], [-3.42, 3.42, 28.7], [-1.76, 5.18, 28.59], [-1.71, 8.56, 6.93], [3.42, 6.85, 6.97], [-3.42, 6.85, 9.32], [-1.72, 8.56, 9.3], [-1.71, 8.56, 11.79], [-3.43, 6.85, 11.79], [-3.43, 6.85, 14.21], [-1.71, 8.56, 14.21], [-1.71, 8.56, 16.64], [-3.43, 10.28, 16.64], [-3.43, 6.85, 19.06], [-1.71, 8.56, 19.06], [-1.71, 8.56, 21.48], [-3.43, 6.85, 21.48], [-3.43, 6.85, 23.9], [-1.71, 8.56, 23.9], [-1.72, 8.55, 26.33], [-3.43, 6.85, 26.3], [-3.44, 6.84, 28.82], [-1.67, 8.54, 28.59], [-5.14, 5.14, 6.93], [-0.0, 3.42, 6.97], [-6.85, 3.43, 9.32], [-5.14, 5.14, 9.3], [-5.14, 5.14, 11.79], [0.0, 0.0, 11.79], [0.0, 0.0, 14.21], [-5.14, 5.14, 14.21], [-5.14, 5.14, 16.64], [0.0, 3.43, 16.64], [0.0, 0.0, 19.06], [-5.14, 5.14, 19.06], [-5.14, 5.14, 21.48], [0.0, 0.0, 21.48], [0.0, 0.0, 23.9], [-5.14, 5.14, 23.9], [-5.15, 5.15, 26.33], [-3.42, 10.27, 26.3], [-3.41, 10.27, 28.8], [-5.17, 5.1, 28.59], [1.71, 5.14, 6.93], [-0.0, 6.85, 6.97], [0.0, 3.43, 9.32], [1.71, 5.14, 9.3], [1.71, 5.14, 11.79], [0.0, 3.43, 11.79], [0.0, 3.43, 14.21], [1.71, 5.14, 14.21], [1.71, 5.14, 16.64], [0.0, 6.85, 16.64], [0.0, 3.43, 19.06], [1.71, 5.14, 19.06], [1.71, 5.14, 21.48], [0.0, 3.43, 21.48], [0.0, 3.43, 23.9], [1.71, 5.14, 23.9], [1.71, 5.14, 26.34], [-0.0, 3.44, 26.3], [-0.01, 3.44, 28.8], [1.71, 5.14, 28.61], [-1.71, 1.71, 6.93], [-3.43, 3.42, 6.97], [0.0, 6.85, 9.32], [-1.72, 1.71, 9.3], [-1.71, 1.71, 11.79], [0.0, 6.85, 11.79], [0.0, 6.85, 14.21], [-1.71, 1.71, 14.21], [-1.71, 1.71, 16.64], [-3.43, 3.43, 16.64], [0.0, 6.85, 19.06], [-1.71, 1.71, 19.06], [-1.71, 1.71, 21.48], [0.0, 6.85, 21.48], [0.0, 6.85, 23.9], [-1.71, 1.71, 23.9], [-1.7, 1.7, 26.33], [0.01, 6.85, 26.3], [0.01, 6.86, 28.79], [-1.67, 1.75, 28.59], [-2.54, 5.16, 50.49], [-2.49, 5.29, 48.84], [-1.66, 6.83, 48.59], [-4.26, 5.93, 48.36], [-0.85, 8.49, 46.49], [-3.43, 7.6, 46.27], [-2.65, 9.16, 46.02], [-2.59, 9.28, 44.36], [-1.74, 6.71, 43.79], [-1.79, 6.59, 42.12], [-0.89, 8.47, 41.88], [-3.42, 7.65, 41.65], [-1.69, 6.83, 39.8], [-4.22, 6.01, 39.57], [-3.33, 7.89, 39.33], [-3.39, 7.77, 37.66], [-2.53, 5.2, 37.09], [-2.44, 5.31, 35.43], [-1.68, 6.89, 35.19], [-4.24, 5.98, 34.92], [-0.89, 8.54, 33.09], [-3.42, 7.7, 32.94], [-2.71, 9.32, 32.68], [-2.91, 9.45, 30.98], [-0.83, 8.59, 50.49], [-0.78, 8.72, 48.84], [-3.37, 3.4, 48.59], [-2.55, 9.36, 48.36], [-2.56, 5.07, 46.49], [-5.14, 4.18, 46.27], [-4.36, 5.73, 46.02], [-4.31, 5.85, 44.36], [-3.45, 3.29, 43.79], [-3.51, 3.16, 42.12], [-2.6, 5.04, 41.88], [-5.14, 4.23, 41.65], [-3.41, 3.4, 39.8], [-2.51, 9.44, 39.57], [-5.04, 4.47, 39.33], [-5.1, 4.35, 37.66], [-0.82, 8.63, 37.09], [-0.78, 8.76, 35.43], [-3.4, 3.47, 35.2], [-2.56, 9.47, 34.92], [-2.55, 5.07, 33.1], [-5.13, 4.25, 32.7], [-4.27, 5.85, 32.69], [-4.1, 6.15, 31.0], [0.89, 3.45, 50.49], [0.94, 3.58, 48.84], [1.77, 5.12, 48.59], [-0.84, 4.22, 48.36], [2.58, 6.78, 46.49], [-0.0, 5.89, 46.27], [0.77, 7.45, 46.02], [0.83, 7.57, 44.36], [1.69, 5.0, 43.79], [1.63, 4.87, 42.12], [2.54, 6.75, 41.88], [0.0, 5.94, 41.65], [1.73, 5.11, 39.8], [-0.8, 4.3, 39.57], [0.1, 6.18, 39.33], [0.04, 6.06, 37.66], [0.89, 3.49, 37.09], [0.98, 3.6, 35.43], [1.75, 5.17, 35.2], [-0.83, 4.26, 34.94], [2.51, 6.84, 33.16], [-0.03, 5.91, 32.95], [0.7, 7.53, 32.68], [0.64, 7.48, 30.97], [2.6, 6.88, 50.49], [2.65, 7.01, 48.84], [0.05, 1.69, 48.59], [0.88, 7.65, 48.36], [0.87, 3.35, 46.49], [-1.72, 2.46, 46.27], [-0.94, 4.02, 46.02], [-0.88, 4.14, 44.36], [-0.02, 1.57, 43.79], [-0.08, 1.45, 42.12], [0.82, 3.33, 41.88], [-1.71, 2.51, 41.65], [0.02, 1.69, 39.8], [0.92, 7.72, 39.57], [-1.61, 2.76, 39.33], [-1.68, 2.63, 37.66], [2.61, 6.91, 37.09], [2.64, 7.06, 35.43], [0.02, 1.76, 35.21], [0.84, 7.74, 34.95], [0.87, 3.34, 33.16], [-1.75, 2.5, 32.75], [-0.86, 4.07, 32.68], [-0.57, 4.14, 30.99]], "largest_force_eV_per_A": 0.131}, "notes_on_the_results": {"warnings": ["The slab of HoN carries a field, by which its levels are put 0.21 eV higher at the interface than in its middle. The values are less sure for that.", "The joined cell has next to no gap in r²SCAN, so the offsets depend on how the states there are filled."]}, "run_times": ["structure search with the learned potential PET-MAD and D3 (196 atoms): 341 s on 16 vCPUs (AMD EPYC).", "r²SCAN+rVV10 potentials and edges of a bulk crystal in our DFT code, 2 runs (2 to 16 atoms): 5 to 6 s each on 16 vCPUs (AMD EPYC).", "HSE06 band edges of a bulk crystal in our DFT code (2 atoms): 7 s on 16 vCPUs (AMD EPYC).", "HSE06 band edges of a bulk crystal in our DFT code (16 atoms): 13 s on 16 vCPUs (Intel Xeon).", "r²SCAN+rVV10 relaxation of a slab in our DFT code, 3 runs (96 to 196 atoms): 82 to 1,783 s each on 16 vCPUs (AMD EPYC).", "r²SCAN+rVV10 single point of a slab in our DFT code, 3 runs (96 to 196 atoms): 80 to 1,591 s each on 16 vCPUs (AMD EPYC, Intel Xeon)."]}